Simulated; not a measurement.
{"subject": "A substitution in water: the Si–O bond of SiH₂(GeH₃)–OH, attacked in water by water, helped by H₃PO₄, with 3 further water molecules", "context": "The cluster is a free molecule that stands for one site of SiGe, with no lattice to hold it. The etchant is met in hot phosphoric acid. Clusters and etchants are crossed systematically, so this needn't be a workable etch, and one step's rate isn't a film's etch rate.", "cluster_smiles": "[GeH3][SiH2:1][OH:2]", "etchant_smiles": "[OH2:3].OP(O)(O)=O", "numbered_atoms": "1 is the centre, 2 leaves it, and 3 or an atom like it attacks. Protons on N, O, S and halogens are free to move, so the names are of the starting forms.", "total_charge": 0, "method": {"search": "A learned potential (OrbMol-v2), with a correction for the solvent that we fitted to DFT, searched at random for the complexes, intermediates and saddles, with protons passing directly or by way of the other molecules. It kept only paths on which the named etchant breaks the named bond, though a water may bind the centre too, and which leave the cluster's other bonds whole. So an attack by another of the molecules, on another bond or on a capping group may be faster. Most of that search ran on a quicker network that we taught to copy the potential, which then refined the lowest. All structures are closed shells, so no path by way of radicals, or of the solid's own electrons and holes, was searched.", "structures_and_vibrations": "B3LYP-D4 in PySCF, in a C-PCM continuum of water with SMD's radii (but at least 2 Å for metals), then converged the lowest candidates, followed each saddle downhill to both its ends by relaxations in short steps, and gave the vibrations, by differences of its forces. Its basis is def2-SVP on H to F, and def2-TZVP on heavier atoms without the main groups' f functions, with diffuse functions on N, chalcogens and halogens. Every structure, vibration and energy here is from DFT or beyond. ", "energies": "Final energies are single points by PySCF, in the def2-TZVPD basis with density fitting, in SMD's continuum of water at 25 °C, with SMD18's radii for Br and I and at least 2 Å for each metal. Elements past Kr have def2's scalar-relativistic core potentials, and there is no other relativity, no spin–orbit coupling and no counterpoise correction. The second continuum is C-PCM, with 1.2 times the van der Waals radii (1.32 Å for H, and at least 2.4 Å for metals) and no surface tensions. The values in a vacuum are on the same structures. There most ions with two or more negative charges don't bind their last electrons, which only the basis holds in.", "charges_and_bond_orders": "Charges, Wiberg's bond orders (both in intrinsic atomic orbitals) and frontier levels are ωB97M-V's in SMD. Atoms are numbered by their lines in that point's own structure, and angles are in degrees.", "free_energies": "A free energy adds to each method's energy the zero-point and thermal terms of a rigid rotor and harmonic oscillator, with Grimme's free-rotor entropy for soft modes, at 1 mol/L. Each state is the lowest arrangement that was found for it, with no symmetry number or entropy of conformers, so values are for one bond. Changes of conformer and of hydrogen bonds, the moves of protons away from an intermediate's centre or within the reactants' and products' complexes, and a metal's uptake of water are all taken to be fast.", "barriers_and_rates": "The barrier is the largest rise in free energy along the path, from the separate reactants, their complex, or any intermediate that is reached before that rise's top. B3LYP-D4, with estimated thermal terms, judges which minima off the path are so reached. But where such a minimum seemed deep enough to raise the barrier, and its way in lay within about 30 kJ/mol of that top, ωB97M-V at 25 °C settles it for all methods. Every method's barrier is along the path that is lowest by ωB97M-V, which needn't be its own lowest. Rates are Eyring's, with no tunnelling or recrossing. The continuum is that of pure water at 25 °C at every temperature, which is a rough stand-in for a hot or concentrated bath, and its own entropy is counted in the energy. Bringing molecules together costs a gas's entropy here, so a barrier from the separate reactants probably grows too fast with temperature, by roughly 15 kJ/mol in 100 K, and these rates give no reliable activation energy."}, "known_errors": "These calculations missed their check against measurements, in every method. On 31 measured rates of molecules in water, ωB97M-V's barriers are 13 kJ/mol (17%) off on average, which is over a hundredfold in rate. It orders 49 of 53 clearly different pairs of molecules' rates rightly, but its differences are about as far off as the measured ones are large. Against 19 etch rates of Si, Ge and their compounds, each taken as one site's barrier, it's 27 kJ/mol (30%) off, and orders only 16 of 21 clear pairs rightly, so it doesn't predict selectivities. Its 22 activation energies are 30 kJ/mol (51%) too low on average. No molecule tested an oxidation, fluoride's attack on Si, or any bond of Si or Ge but Si–O, and nothing tested HfO₂, ZrO₂, a low-k film or any III–V compound but AlN. For Si–O bonds, ωB97M-V's barriers are 13 kJ/mol (19%) too high on average for four methylsiloxanes with H₃O⁺ and OH⁻, but 30 (30%) too low against six etch rates of silica. Water's own path also runs in such a bath, so a barrier above water's doesn't mean that this etchant slows the step. In our own tests, three new searches in place of the one, with an earlier and less thorough way of following them up, moved 102 barriers by 4 kJ/mol (6%) on average, 13 of them by over 10, and by at most 26. Converging and vibrating the structures again in a triple-zeta basis on every atom moved 21 smaller cases' barriers by 1.2 kJ/mol (1.4%) on average, and by at most 4. The forces leave out the grid's response. Adding it, on a finer grid, moved 34 structures' free energies by 0.3 kJ/mol on average (0.4% of a typical barrier), and by at most 3.", "separate_reactants": {"about": "The zero of every level is the cluster alone at 1 mol/L, and the etchant together with its waters at 1 mol/L, each in the continuum.", "cluster": {"centre": "Si2", "centre's_charge": 0.92, "centre's_neighbours": [{"atoms": "Si2–O1", "group": "OH, which leaves", "length_ang": 1.669, "bond_order": 0.75, "charge": -0.91, "hydrogen_bonds_accepted": 0}, {"atoms": "Si2–Ge3", "group": "GeH₃", "length_ang": 2.392, "bond_order": 0.96, "charge": 0.18, "angle_from_the_leaving_atom": 112}, {"atoms": "Si2–H5", "group": "H", "length_ang": 1.482, "bond_order": 0.93, "charge": -0.16, "angle_from_the_leaving_atom": 105}, {"atoms": "Si2–H6", "group": "H", "length_ang": 1.488, "bond_order": 0.9, "charge": -0.18, "angle_from_the_leaving_atom": 110}], "highest_filled_eV": -9.682, "lowest_empty_eV": 0.951}, "etchant_with_its_waters": {"molecules": "H₃PO₄ + 4 H₂O", "highest_filled_eV": -11.133}}, "mechanism": "associative: the centre takes a new group, and the bond breaks afterwards", "lowest_path_found": [{"point": "the reactants' complex", "molecules": "H₃PO₄ + GeSiH₆O + 4 H₂O", "free_energy_at_25_C_kJ_per_mol": {"ωB97M-V": 19.6, "PBE0-D3(BJ)": 12.7, "r²SCAN-D4": 12.8, "LC-ωPBE-D3(BJ)": 17.7, "ωB97M-V in C-PCM": 20.0}, "energy_without_thermal_terms_by_ωB97M-V_kJ_per_mol": -39.6, "centre": "Si2", "centre's_charge": 0.9, "centre's_neighbours": [{"atoms": "Si2–O3", "group": "OH, which leaves", "length_ang": 1.673, "bond_order": 0.73, "charge": -0.88, "hydrogen_bonds_accepted": 1}, {"atoms": "Si2–Ge1", "group": "GeH₃", "length_ang": 2.392, "bond_order": 0.96, "charge": 0.17, "angle_from_the_leaving_atom": 111}, {"atoms": "Si2–H16", "group": "H", "length_ang": 1.486, "bond_order": 0.92, "charge": -0.16, "angle_from_the_leaving_atom": 110}, {"atoms": "Si2–H17", "group": "H", "length_ang": 1.483, "bond_order": 0.93, "charge": -0.15, "angle_from_the_leaving_atom": 106}]}, {"point": "saddle 1", "what": "Between the two ends of its descents, Si2–O4 forms and H23 moves from O8 to O3.", "unstable_mode_per_cm": "441i", "that_mode_mostly_changes": ["O8–H23", "O3–H23"], "free_energy_at_25_C_kJ_per_mol": {"ωB97M-V": 48.4, "PBE0-D3(BJ)": 43.4, "r²SCAN-D4": 44.0, "LC-ωPBE-D3(BJ)": 43.5, "ωB97M-V in C-PCM": 53.2}, "energy_without_thermal_terms_by_ωB97M-V_kJ_per_mol": 2.7, "note": "By ωB97M-V, with the thermal terms, it lies under a neighbouring minimum, and so is no barrier from that side.", "centre": "Si2", "centre's_charge": 0.85, "centre's_neighbours": [{"atoms": "Si2–O3", "group": "OH₂, which leaves", "length_ang": 1.743, "bond_order": 0.59, "charge": -0.78, "hydrogen_bonds_accepted": 0}, {"atoms": "Si2–Ge1", "group": "GeH₃", "length_ang": 2.389, "bond_order": 0.97, "charge": 0.19, "angle_from_the_leaving_atom": 106}, {"atoms": "Si2–O4", "group": "OH₂", "length_ang": 2.604, "bond_order": 0.12, "charge": -0.75, "hydrogen_bonds_accepted": 0, "angle_from_the_leaving_atom": 173}, {"atoms": "Si2–H16", "group": "H", "length_ang": 1.476, "bond_order": 0.94, "charge": -0.14, "angle_from_the_leaving_atom": 102}, {"atoms": "Si2–H17", "group": "H", "length_ang": 1.475, "bond_order": 0.94, "charge": -0.14, "angle_from_the_leaving_atom": 100}], "other_changing_bonds": [{"atoms": "O3–H23", "length_ang": 1.154, "bond_order": 0.47}, {"atoms": "O8–H23", "length_ang": 1.264, "bond_order": 0.36}]}, {"point": "intermediate 1", "what": "an adduct", "molecules": "H₂PO₄⁻ + GeSiH₉O₂⁺ + 3 H₂O", "free_energy_at_25_C_kJ_per_mol": {"ωB97M-V": 59.1, "PBE0-D3(BJ)": 58.6, "r²SCAN-D4": 59.8, "LC-ωPBE-D3(BJ)": 56.1, "ωB97M-V in C-PCM": 70.5}, "energy_without_thermal_terms_by_ωB97M-V_kJ_per_mol": -7.1, "centre": "Si2", "centre's_charge": 0.84, "centre's_neighbours": [{"atoms": "Si2–O3", "group": "OH₂, which leaves", "length_ang": 1.844, "bond_order": 0.47, "charge": -0.73, "hydrogen_bonds_accepted": 0}, {"atoms": "Si2–Ge1", "group": "GeH₃", "length_ang": 2.394, "bond_order": 0.97, "charge": 0.19, "angle_from_the_leaving_atom": 101}, {"atoms": "Si2–O4", "group": "OH₂", "length_ang": 2.131, "bond_order": 0.29, "charge": -0.72, "hydrogen_bonds_accepted": 0, "angle_from_the_leaving_atom": 171}, {"atoms": "Si2–H16", "group": "H", "length_ang": 1.474, "bond_order": 0.93, "charge": -0.15, "angle_from_the_leaving_atom": 95}, {"atoms": "Si2–H17", "group": "H", "length_ang": 1.472, "bond_order": 0.93, "charge": -0.15, "angle_from_the_leaving_atom": 91}]}, {"point": "saddle 2", "what": "Between the two ends of its descents, Si2–O3 breaks and H19 moves from O4 to O9.", "unstable_mode_per_cm": "297i", "that_mode_mostly_changes": ["O9–H19", "O4–H19"], "free_energy_at_25_C_kJ_per_mol": {"ωB97M-V": 52.3, "PBE0-D3(BJ)": 52.6, "r²SCAN-D4": 52.5, "LC-ωPBE-D3(BJ)": 49.2, "ωB97M-V in C-PCM": 57.4}, "energy_without_thermal_terms_by_ωB97M-V_kJ_per_mol": -1.5, "note": "By ωB97M-V, with the thermal terms, it lies under a neighbouring minimum, and so is no barrier from that side.", "centre": "Si2", "centre's_charge": 0.83, "centre's_neighbours": [{"atoms": "Si2–O3", "group": "OH₂, which leaves", "length_ang": 2.406, "bond_order": 0.18, "charge": -0.75, "hydrogen_bonds_accepted": 0}, {"atoms": "Si2–Ge1", "group": "GeH₃", "length_ang": 2.39, "bond_order": 0.97, "charge": 0.19, "angle_from_the_leaving_atom": 83}, {"atoms": "Si2–O4", "group": "OH₂", "length_ang": 1.775, "bond_order": 0.55, "charge": -0.76, "hydrogen_bonds_accepted": 0, "angle_from_the_leaving_atom": 168}, {"atoms": "Si2–H16", "group": "H", "length_ang": 1.468, "bond_order": 0.94, "charge": -0.14, "angle_from_the_leaving_atom": 74}, {"atoms": "Si2–H17", "group": "H", "length_ang": 1.476, "bond_order": 0.93, "charge": -0.14, "angle_from_the_leaving_atom": 84}], "other_changing_bonds": [{"atoms": "O4–H19", "length_ang": 1.134, "bond_order": 0.49}, {"atoms": "O9–H19", "length_ang": 1.29, "bond_order": 0.34}]}, {"point": "the products' complex", "molecules": "H₃PO₄ + GeSiH₆O + 4 H₂O", "free_energy_at_25_C_kJ_per_mol": {"ωB97M-V": 18.4, "PBE0-D3(BJ)": 11.7, "r²SCAN-D4": 12.0, "LC-ωPBE-D3(BJ)": 16.9, "ωB97M-V in C-PCM": 19.0}, "energy_without_thermal_terms_by_ωB97M-V_kJ_per_mol": -40.4, "centre": "Si2", "centre's_charge": 0.9, "centre's_neighbours": [{"atoms": "Si2–O3", "group": "OH₂, which leaves", "length_ang": 4.972, "bond_order": 0, "charge": -0.78, "hydrogen_bonds_accepted": 1}, {"atoms": "Si2–Ge1", "group": "GeH₃", "length_ang": 2.393, "bond_order": 0.96, "charge": 0.17}, {"atoms": "Si2–O10", "group": "OH", "length_ang": 1.663, "bond_order": 0.75, "charge": -0.9, "hydrogen_bonds_accepted": 1}, {"atoms": "Si2–H16", "group": "H", "length_ang": 1.488, "bond_order": 0.9, "charge": -0.18}, {"atoms": "Si2–H17", "group": "H", "length_ang": 1.485, "bond_order": 0.92, "charge": -0.16}]}], "barrier": {"at_25_C_kJ_per_mol": {"ωB97M-V": 59.1, "PBE0-D3(BJ)": 58.6, "r²SCAN-D4": 59.8, "LC-ωPBE-D3(BJ)": 56.1, "ωB97M-V in C-PCM": 70.5}, "range_over_the_methods_kJ_per_mol": 14.4, "that_range_as_percent_of_ωB97M-V's_barrier": 24, "by_ωB97M-V_it_runs": "from the separate reactants to intermediate 1", "its_parts_by_ωB97M-V_kJ_per_mol": {"energy_in_a_vacuum": 1.2, "the_continuum": -8.3, "zero_point_energy": 13.4, "thermal_enthalpy": 0.4, "minus_T_times_entropy": 52.3}, "the_same_rise_by_the_structures'_B3LYP-D4_kJ_per_mol": 62.6}, "rates": [{"celsius": 25, "barrier_by_ωB97M-V_kJ_per_mol": 59.1, "log10_of_the_rate_per_second_with_1_mol_per_L_of_etchant": {"ωB97M-V": 2.4, "PBE0-D3(BJ)": 2.5, "r²SCAN-D4": 2.3, "LC-ωPBE-D3(BJ)": 3.0, "ωB97M-V in C-PCM": 0.4}, "log10_of_the_dilute_rate_constant_from_the_separate_reactants_by_ωB97M-V_L_per_mol_s": 2.4}, {"celsius": 80, "barrier_by_ωB97M-V_kJ_per_mol": 69.1, "log10_of_the_rate_per_second_with_1_mol_per_L_of_etchant": {"ωB97M-V": 2.6, "PBE0-D3(BJ)": 2.7, "r²SCAN-D4": 2.5, "LC-ωPBE-D3(BJ)": 3.1, "ωB97M-V in C-PCM": 1.0}}, {"celsius": 160, "barrier_by_ωB97M-V_kJ_per_mol": 83.6, "log10_of_the_rate_per_second_with_1_mol_per_L_of_etchant": {"ωB97M-V": 2.9, "PBE0-D3(BJ)": 2.9, "r²SCAN-D4": 2.8, "LC-ωPBE-D3(BJ)": 3.2, "ωB97M-V in C-PCM": 1.5}}], "starts_in_the_search": 10212, "series": ["Si–OH, with H or GeH₃ on the centre, in which what changes is the number of GeH₃ groups on the centre", "SiH₂(GeH₃)–OH with each etchant"], "structures_ang": {"the separate cluster": ["O 0.333 -1.542 1.382", "Si -0.451 -0.952 0.032", "Ge 0.114 1.328 -0.421", "H 1.301 -1.498 1.406", "H -1.893 -1.094 0.346", "H -0.136 -1.789 -1.157", "H 1.632 1.480 -0.653", "H -0.284 2.247 0.753", "H -0.616 1.819 -1.689"], "the reactants' complex": ["Ge -0.648 -1.982 -2.128", "Si -0.997 0.216 -3.006", "O -0.567 1.378 -1.882", "O 0.986 -2.709 1.341", "O -1.059 0.043 2.839", "P -0.341 0.749 1.652", "O 0.040 2.132 2.283", "O -1.466 0.991 0.573", "O 0.829 0.012 1.079", "O -1.421 -2.472 2.552", "O 1.916 1.473 -0.929", "O 1.464 3.624 0.721", "H -1.472 -2.198 -0.844", "H -1.071 -3.051 -3.159", "H 0.840 -2.208 -1.790", "H -0.213 0.414 -4.253", "H -2.433 0.450 -3.289", "H 0.404 1.453 -1.660", "H 0.939 -3.099 0.455", "H 0.994 -1.733 1.187", "H -1.237 -0.968 2.739", "H 0.583 2.752 1.677", "H -1.142 1.169 -0.363", "H -1.434 -2.937 3.403", "H -0.560 -2.720 2.121", "H 2.704 1.145 -1.388", "H 1.700 0.820 -0.216", "H 0.929 4.286 0.257", "H 1.732 2.973 0.029"], "saddle 1": ["Ge 1.309 -0.530 1.943", "Si -0.815 -1.461 1.372", "O -1.767 -0.129 0.775", "O 0.392 -3.650 2.100", "O -0.411 2.987 -2.575", "P -0.249 2.226 -1.175", "O 1.282 1.888 -1.014", "O -1.054 0.921 -1.282", "O -0.665 3.173 -0.103", "O -1.921 2.099 2.042", "O 2.255 -0.128 -2.326", "O -0.175 -1.270 -2.718", "H 1.788 -1.060 3.310", "H 1.223 1.007 2.023", "H 2.363 -0.907 0.884", "H -1.627 -1.942 2.507", "H -0.842 -2.337 0.186", "H -1.907 0.687 1.380", "H 1.132 -3.879 1.516", "H 0.791 -3.603 2.983", "H -0.179 2.457 -3.358", "H 1.655 1.111 -1.555", "H -1.440 0.352 -0.222", "H -2.816 2.465 2.116", "H -1.488 2.595 1.296", "H 2.632 0.132 -3.181", "H 1.441 -0.652 -2.544", "H -0.332 -2.040 -2.150", "H -0.573 -0.512 -2.230"], "intermediate 1": ["Ge 0.068 -0.338 2.098", "Si -1.036 -1.566 0.365", "O -2.157 -0.265 -0.307", "O 0.235 -3.206 0.850", "O 0.206 3.292 -2.546", "P -0.349 2.403 -1.323", "O 0.943 1.903 -0.533", "O -1.030 1.233 -1.993", "O -1.150 3.244 -0.376", "O -3.003 1.805 1.020", "O 2.077 -0.315 -1.560", "O 2.670 -2.552 0.031", "H -0.060 -1.138 3.415", "H -0.523 1.064 2.332", "H 1.572 -0.192 1.798", "H -2.125 -2.468 0.780", "H -0.410 -1.756 -0.954", "H -2.564 0.433 0.311", "H 0.244 -3.510 1.773", "H 1.190 -3.014 0.600", "H 0.638 4.117 -2.269", "H 1.392 1.107 -0.933", "H -1.718 0.312 -1.055", "H -2.719 1.777 1.947", "H -2.346 2.401 0.570", "H 2.815 -0.096 -2.153", "H 1.387 -0.672 -2.145", "H 3.232 -2.263 0.767", "H 2.520 -1.740 -0.507"], "saddle 2": ["Ge -0.523 -1.693 -1.139", "Si -1.157 -1.064 1.078", "O -3.375 -1.301 0.177", "O 0.373 -0.558 1.822", "O 1.167 3.775 0.073", "P 0.347 2.393 0.078", "O -1.086 2.622 -0.270", "O 0.987 1.476 -1.043", "O 0.679 1.816 1.449", "O 3.294 0.422 -0.413", "O 2.623 -1.779 1.159", "O -3.290 1.156 -1.018", "H -1.047 -0.695 -2.187", "H 1.008 -1.806 -1.286", "H -1.137 -3.074 -1.456", "H -1.844 0.206 1.344", "H -1.558 -2.189 1.944", "H -3.566 -2.005 -0.462", "H 0.563 0.550 1.668", "H 1.216 -1.065 1.622", "H 0.981 4.338 -0.698", "H -3.245 1.103 -1.985", "H 1.889 1.078 -0.816", "H 3.797 0.123 -1.186", "H 3.128 -0.389 0.120", "H 3.218 -2.052 1.877", "H 2.468 -2.579 0.630", "H -2.466 1.637 -0.753", "H -3.444 -0.449 -0.328"], "the products' complex": ["Ge -0.153 -2.420 -1.491", "Si 0.469 -3.257 0.663", "O 2.571 0.949 -0.951", "O -0.972 1.467 -2.433", "O -0.219 2.817 0.856", "P -0.530 1.291 1.054", "O 0.701 0.437 0.983", "O -1.616 0.864 0.003", "O -1.249 1.257 2.433", "O 0.485 -2.059 1.816", "O -1.502 -1.092 3.423", "O 1.026 3.099 -1.432", "H -0.087 -3.566 -2.525", "H -1.588 -1.859 -1.494", "H 0.805 -1.306 -1.957", "H 1.811 -3.895 0.573", "H -0.493 -4.287 1.130", "H 2.454 0.284 -1.647", "H -0.289 2.156 -2.263", "H -1.692 1.925 -2.894", "H 0.275 3.028 -0.003", "H 1.936 0.682 -0.243", "H -1.388 1.053 -0.974", "H -0.843 -1.599 2.886", "H 0.641 -1.124 1.501", "H -1.380 0.321 2.845", "H -2.365 -1.481 3.210", "H 1.466 3.916 -1.713", "H 1.727 2.396 -1.356"]}, "run_times": ["search by a learned potential (OrbMol-v2) plus a model of solvation (29 atoms): 879 s on 32 vCPUs (AMD EPYC).", "convergence of saddles, with the descents to their ends, by B3LYP-D4 in C-PCM water, in PySCF, 2 runs (29 atoms): 584 to 886 s each on 16 vCPUs (AMD EPYC).", "relaxation of the lowest candidates by B3LYP-D4 in C-PCM water, in PySCF, 3 runs (29 atoms): 515 to 816 s each on 16 vCPUs (AMD EPYC).", "vibrations by B3LYP-D4 in C-PCM water, in PySCF, 5 runs (29 atoms): 505 to 1,238 s each on 32 vCPUs (AMD EPYC, Intel Xeon).", "search by a learned potential (OrbMol-v2) plus a model of solvation, 2 runs (3 to 9 atoms): 10 to 30 s each on 4 vCPUs (AMD EPYC).", "relaxation of the lowest candidates by B3LYP-D4 in C-PCM water, in PySCF, 2 runs (3 to 9 atoms): 17 to 38 s each on 4 vCPUs (AMD EPYC).", "vibrations by B3LYP-D4 in C-PCM water, in PySCF, 2 runs (3 to 9 atoms): 7 to 129 s each on 4 vCPUs (AMD EPYC).", "search by a learned potential (OrbMol-v2) plus a model of solvation (20 atoms): 636 s on 16 vCPUs (Intel Xeon).", "relaxation of the lowest candidates by B3LYP-D4 in C-PCM water, in PySCF (20 atoms): 182 s on 8 vCPUs (AMD EPYC).", "vibrations by B3LYP-D4 in C-PCM water, in PySCF (20 atoms): 343 s on 16 vCPUs (AMD EPYC).", "def2-TZVPD single points in PySCF, in four functionals in SMD water, and in ωB97M-V also in C-PCM and a vacuum, 5 runs (29 atoms): 748 to 860 s each on 8 vCPUs (AMD EPYC, Intel Xeon).", "def2-TZVPD single points in PySCF, in four functionals in SMD water, and in ωB97M-V also in C-PCM and a vacuum, 3 runs (3 to 20 atoms): 18 to 464 s each on 4 vCPUs (AMD EPYC, Intel Xeon)."]}